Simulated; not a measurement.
{"material": "Im-3m Mo(110) on P6₃/mmc CaIn₂P₂(0001)", "family": "metals on semiconductors and insulators", "design": {"substrate": "CaIn2P2", "film": "Mo", "fit": 1}, "method": "One abrupt interface between two stoichiometric slabs in vacuum, at 0 K, with the film strained to the substrate. Indices are on the axes of each space group's standard setting. Each crystal was relaxed beforehand in r²SCAN+rVV10 in VASP. The learned potential PET-MAD ranked its faces and endings, and with D3 chose the arrangement, and but for magnetic metals and some other magnets set the film's thinning and inner displacements and each slab's far face, which DFT holds as they are. r²SCAN+rVV10 in our DFT code (PAW, 480 eV, dipole correction) relaxed up to 6 Å on each side of the interface, and the same atoms of each slab alone, for up to three pairs of endings. The values are those of the pair with the highest work of separation less the cost of its two cuts, which is the potential's less what the bare slabs gain in DFT. Band edges are those of the unstrained bulk crystals in HSE06, plus any spin–orbit shift from r²SCAN in VASP, lined up by the atoms' potentials in each slab's middle, and followed to the interface along any field there.", "check_against_measurements": {"summary": "The barriers were compared with published measurements on 249 pairs, whatever face was measured and with a pair's two barriers related by its measured gap, and were 0.45 eV off for electrons and 0.53 for holes (root mean square), with the largest misses on wide gaps. Their differences between two substrates under one metal beat predicting none, though for electrons only narrowly without the gaps of over 5 eV, but those between two metals on one substrate didn't: they were 0.44 eV off against 0.38, though 70% of those measured at 0.2 eV or more had the right sign. The works were compared with those of 62 pairs, mostly from liquid drops on ceramics or glass and then raised by 28% (the median by which the solid metals' calculated surface energies exceed their liquids' measured surface tensions), and were 0.76 J/m² too high on average, most of all on nitrides, SiC and diamond, and their differences were worse than predicting none (1.04 against 0.54 J/m²). The dipole is unchecked. Where two metals' barriers were calculated to differ by 0.65 eV or more, the measured difference was typically a third of that, so a ranking of metals is the calculation's, and may not hold in real contacts. The 25 electron barriers that were calculated at 0.6 eV or less, with 1.5 eV or more for holes, were 0.5 eV too low on average. About a fifth of the library was added after this comparison: most of its magnets, ordered alloys and semimetals, every crystal of over 24 atoms, and those with Pr, Nd or a noble gas. Eleven electron barriers with those metals, seven of them Cr's, were then 0.77 eV off, or 0.43 without Cr on BN, which was 2.2 eV too low. Three more were stopped unfinished.", "properties": {"electron barrier": {"bar": "missed, with an error in a change of substrate of 0.63 eV, against a bar of 0.40 and 1.31 for predicting no change", "least_change_taken_as_resolved": "0.65 eV"}, "hole barrier": {"bar": "missed, with an error in a change of substrate of 0.80 eV, against a bar of 0.40 and 1.71 for predicting no change", "least_change_taken_as_resolved": "0.8 eV"}}, "failed": {"a barrier's change between two metals on one substrate": "an error of 0.44 eV, against a bar of 0.40 and 0.38 for predicting no change", "work of separation": "an error in a change of 1.04 J/m², against a bar of 0.45 and 0.54 for predicting no change"}}, "warnings": ["Nothing tests how far the two crystals would react in time, or whether this interface could be grown. Other faces, endings or oxygen contents can give very different values."], "caution": "Some of these results are doubtful; see the notes after them.", "substrate": {"formula": "CaIn2P2", "space_group": "P6_3/mmc", "lattice_lengths_A": [4.036, 4.036, 17.422], "face": "(0001)", "cells_in_the_ending": 1, "outer_planes_before_relaxing": "In, P at 1.2 Å, Ca at 3.0 Å", "on_the_relaxed_bare_face": "each element's outermost atom lies at a depth of 0.0 Å for In, 1.6 Å for P and 3.5 Å for Ca", "hse06_gap_eV": 1.14, "r2scan_rvv10_gap_without_spin_orbit_coupling_eV": 0.86, "spin_orbit_coupling_included": true, "bare_ionisation_energy_eV": 4.47, "bare_electron_affinity_eV": 3.33}, "film": {"formula": "Mo", "space_group": "Im-3m", "lattice_lengths_A": [3.149, 3.149, 3.149], "face": "(110)", "cells_in_the_ending": 1, "outer_planes_before_relaxing": "Mo, Mo at 2.2 Å", "note": "The lattice lengths are the unstrained crystal's, and the bare levels the strained film's.", "bare_work_function_eV": 4.7}, "fit": "8 cells of Mo(110) on 4 of CaIn₂P₂(0001), with [3-31] along [1-100], in 56.4 Å² and 108 atoms; the film is strained by +3.1% and −2.4% in the plane and −0.4% along its normal", "values": {"electron_barrier_eV": 1.22, "hole_barrier_eV": -0.08, "work_of_separation_J_per_m2": 2.52, "shortest_distance_across_A": 2.77, "interface_dipole_eV": 0.15}, "standard_errors": {"electron_barrier_eV": 0.2, "hole_barrier_eV": 0.2, "interface_dipole_eV": 0.2}, "definitions": {"electron_barrier_eV": "The substrate's conduction edge less the Fermi level.", "hole_barrier_eV": "The Fermi level less the substrate's valence edge.", "work_of_separation_J_per_m2": "The energy to part the interface into two relaxed slabs, with the film still strained.", "shortest_distance_across_A": "The shortest distance between an atom of the substrate and one of the film.", "interface_dipole_eV": "How far joining raises the film's levels against the substrate's, from where a common vacuum level puts them.", "standard_errors": "Rough allowances for tied endings, a field in a slab, charge in r²SCAN's bands or a semimetal's gap on the k-mesh. They aren't statistical, and leave out the method's own error."}, "search": ["the learned potential PET-MAD, with D3's dispersion, relaxed 32 placings, and has a work of separation of 2.56 J/m² for this one", "CaIn₂P₂ ends, before relaxing and in one cell of its face, in In, P at 1.2 Å, Ca at 3.0 Å"], "other_endings": [], "bonding": "shortest distance across 2.77 Å (Mo–In, the film's atom first); contacts within 1.17 times their covalent radii and 0.7 Å of both atoms' shortest: Mo–In 17.7 per nm² at 2.77–3.38 Å", "structure": {"cell_A": [[0.0, 6.99, 0.0], [-8.071, 0.0, 0.0], [0.0, 0.0, 50.4]], "symbols": "In P Ca P In In P Ca P In In P Ca P In In P Ca P In In P Ca P In In P Ca P In In P Ca P In In P Ca P In In P Ca P In In P Ca P In In P Ca P In In P Ca P In Mo Mo Mo Mo Mo Mo Mo Mo Mo Mo Mo Mo Mo Mo Mo Mo Mo Mo Mo Mo Mo Mo Mo Mo Mo Mo Mo Mo Mo Mo Mo Mo Mo Mo Mo Mo Mo Mo Mo Mo Mo Mo Mo Mo Mo Mo Mo Mo", "substrate_atoms": 60, "positions_from_the_learned_potential_A": [[-2.02, 1.16, 6.78], [-4.03, 2.33, 8.03], [-4.03, 0.0, 9.76], [-2.02, 1.16, 11.58], [-4.04, 2.33, 12.75], [-4.04, 2.33, 15.53], [-2.02, 1.16, 16.71], [-4.04, -0.0, 18.5], [-4.04, 2.33, 20.29], [-2.02, 1.16, 21.46], [-2.02, 1.16, 24.24], [-4.04, 2.33, 25.42], [-4.04, 6.99, 27.21], [-2.0, 1.15, 28.91], [-3.9, 2.37, 30.21], [-4.04, 4.66, 6.78], [-6.05, 5.83, 8.03], [-6.05, 3.5, 9.76], [-4.04, 4.66, 11.58], [-6.05, 5.82, 12.75], [-6.05, 5.82, 15.53], [-4.04, 4.66, 16.71], [-6.05, 3.49, 18.5], [-6.05, 5.82, 20.29], [-4.04, 4.66, 21.46], [-4.04, 4.66, 24.24], [-6.05, 5.82, 25.42], [-6.08, 3.5, 27.25], [-4.07, 4.68, 28.95], [-6.09, 5.87, 30.22], [-6.05, 1.16, 6.78], [-8.07, 2.33, 8.03], [-8.07, 0.0, 9.76], [-6.05, 1.16, 11.58], [0.0, 2.33, 12.75], [0.0, 2.33, 15.53], [-6.05, 1.16, 16.71], [0.0, 0.0, 18.5], [0.0, 2.33, 20.29], [-6.05, 1.16, 21.46], [-6.05, 1.16, 24.24], [0.0, 2.33, 25.42], [-8.04, 6.97, 27.24], [-5.99, 1.18, 28.99], [-0.0, 2.21, 30.18], [-0.0, 4.66, 6.78], [-2.02, 5.83, 8.03], [-2.02, 3.5, 9.76], [0.0, 4.66, 11.58], [-2.02, 5.82, 12.75], [-2.02, 5.82, 15.53], [0.0, 4.66, 16.71], [-2.02, 3.49, 18.5], [-2.02, 5.82, 20.29], [0.0, 4.66, 21.46], [0.0, 4.66, 24.24], [-2.02, 5.82, 25.42], [-2.02, 3.51, 27.22], [-0.04, 4.64, 29.06], [-2.1, 5.84, 30.2], [-0.16, 0.98, 43.62], [-6.71, 0.55, 41.52], [-0.16, 0.99, 39.3], [-6.72, 0.55, 37.1], [-0.16, 0.98, 34.82], [-6.69, 0.55, 32.68], [-1.16, 3.6, 43.62], [-7.72, 3.17, 41.52], [-1.17, 3.61, 39.3], [-7.73, 3.17, 37.09], [-1.18, 3.6, 34.83], [-7.7, 3.21, 32.8], [-2.17, 6.23, 43.62], [-0.66, 5.79, 41.52], [-2.18, 6.23, 39.3], [-0.67, 5.79, 37.09], [-2.17, 6.24, 34.81], [-0.62, 5.78, 32.71], [-3.18, 1.86, 43.62], [-1.67, 1.42, 41.52], [-3.18, 1.86, 39.3], [-1.66, 1.42, 37.09], [-3.17, 1.85, 34.86], [-1.66, 1.43, 32.61], [-4.19, 4.48, 43.62], [-2.68, 4.04, 41.52], [-4.19, 4.48, 39.3], [-2.67, 4.04, 37.09], [-4.17, 4.48, 34.89], [-2.69, 4.03, 32.7], [-5.2, 0.11, 43.62], [-3.68, 6.66, 41.52], [-5.2, 0.11, 39.3], [-3.68, 6.66, 37.1], [-5.21, 0.11, 34.9], [-3.69, 6.64, 32.71], [-6.21, 2.73, 43.62], [-4.69, 2.3, 41.52], [-6.21, 2.73, 39.3], [-4.69, 2.29, 37.1], [-6.23, 2.72, 34.92], [-4.68, 2.25, 32.86], [-7.22, 5.35, 43.62], [-5.7, 4.92, 41.52], [-7.22, 5.35, 39.3], [-5.7, 4.92, 37.1], [-7.2, 5.38, 34.89], [-5.69, 4.91, 32.84]], "relaxed_positions_A": [[-2.02, 1.16, 6.78], [-4.03, 2.33, 8.03], [-4.03, 0.0, 9.76], [-2.02, 1.16, 11.58], [-4.04, 2.33, 12.75], [-4.04, 2.33, 15.53], [-2.02, 1.16, 16.71], [-4.04, 0.0, 18.5], [-4.04, 2.33, 20.29], [-2.02, 1.16, 21.46], [-2.02, 1.16, 24.24], [-4.04, 2.33, 25.42], [-4.03, 7.0, 27.2], [-2.0, 1.15, 28.96], [-3.96, 2.39, 30.19], [-4.04, 4.66, 6.78], [-6.05, 5.83, 8.03], [-6.05, 3.5, 9.76], [-4.04, 4.66, 11.58], [-6.05, 5.82, 12.75], [-6.05, 5.82, 15.53], [-4.04, 4.66, 16.71], [-6.05, 3.49, 18.5], [-6.05, 5.82, 20.29], [-4.04, 4.66, 21.46], [-4.04, 4.66, 24.24], [-6.05, 5.82, 25.42], [-6.07, 3.51, 27.23], [-4.05, 4.7, 28.95], [-6.08, 5.86, 30.21], [-6.05, 1.16, 6.78], [-8.07, 2.33, 8.03], [-8.07, 0.0, 9.76], [-6.05, 1.16, 11.58], [0.0, 2.33, 12.75], [0.0, 2.33, 15.53], [-6.05, 1.16, 16.71], [0.0, 0.0, 18.5], [0.0, 2.33, 20.29], [-6.05, 1.16, 21.46], [-6.05, 1.16, 24.24], [0.0, 2.33, 25.42], [-8.06, 6.98, 27.21], [-6.02, 1.18, 28.99], [-0.0, 2.29, 30.18], [-0.0, 4.66, 6.78], [-2.02, 5.83, 8.03], [-2.02, 3.5, 9.76], [0.0, 4.66, 11.58], [-2.02, 5.82, 12.75], [-2.02, 5.82, 15.53], [0.0, 4.66, 16.71], [-2.02, 3.49, 18.5], [-2.02, 5.82, 20.29], [0.0, 4.66, 21.46], [0.0, 4.66, 24.24], [-2.02, 5.82, 25.42], [-2.02, 3.51, 27.21], [-0.03, 4.67, 29.0], [-2.06, 5.83, 30.23], [-0.15, 0.96, 43.7], [-6.7, 0.53, 41.6], [-0.15, 0.97, 39.38], [-6.71, 0.53, 37.15], [-0.15, 0.97, 34.89], [-6.68, 0.52, 32.7], [-1.16, 3.59, 43.7], [-7.71, 3.15, 41.6], [-1.16, 3.59, 39.38], [-7.72, 3.15, 37.15], [-1.17, 3.59, 34.91], [-7.72, 3.15, 32.83], [-2.17, 6.21, 43.7], [-0.65, 5.77, 41.6], [-2.17, 6.21, 39.38], [-0.65, 5.78, 37.15], [-2.17, 6.22, 34.9], [-0.64, 5.78, 32.77], [-3.17, 1.84, 43.7], [-1.66, 1.4, 41.6], [-3.18, 1.84, 39.38], [-1.66, 1.4, 37.14], [-3.17, 1.83, 34.93], [-1.66, 1.41, 32.66], [-4.18, 4.46, 43.7], [-2.67, 4.03, 41.6], [-4.19, 4.46, 39.38], [-2.67, 4.03, 37.13], [-4.16, 4.46, 34.94], [-2.7, 4.03, 32.76], [-5.19, 0.09, 43.7], [-3.68, 6.65, 41.6], [-5.19, 0.09, 39.38], [-3.68, 6.65, 37.15], [-5.21, 0.1, 34.94], [-3.67, 6.66, 32.76], [-6.2, 2.71, 43.7], [-4.69, 2.28, 41.6], [-6.2, 2.72, 39.38], [-4.69, 2.28, 37.16], [-6.22, 2.71, 34.99], [-4.69, 2.28, 32.86], [-7.21, 5.33, 43.7], [-5.7, 4.9, 41.6], [-7.21, 5.34, 39.38], [-5.69, 4.91, 37.15], [-7.19, 5.34, 34.95], [-5.72, 4.88, 32.85]], "largest_force_eV_per_A": 0.067}, "notes_on_the_results": {"known_limit": "Against measurements of liquid metals on crystals with a gap, this method's works of separation did worse than predicting no change. They are those of ideal, clean faces, and can be many times the measured ones, above all on diamond, SiC and nitrides. ", "warnings": ["Alone, the slab of CaIn₂P₂ has states deep in its gap, as a face that isn't fully reconstructed does. Its bare levels, the dipole and the work may therefore be far from a real surface's, and so may the line-up where the crystals hardly bond.", "The Fermi level has reached r²SCAN's own valence band, whose carriers hold it back, so the barriers are less sure. The edges are read just behind the relaxed atoms.", "A negative barrier's size isn't reliable, since the edges were corrected after the charge had settled, and the k-mesh misses the band's extremum. It means that there is little or no barrier, and that the other is about the gap."]}, "run_times": ["structure search with the learned potential PET-MAD and D3 (108 atoms): 83 s on 16 vCPUs (Intel Xeon).", "r²SCAN+rVV10 potentials and edges of a bulk crystal in our DFT code (10 atoms): 14 s on 16 vCPUs (Intel Xeon).", "HSE06 band edges of a bulk crystal in our DFT code (10 atoms): 13 s on 16 vCPUs (Intel Xeon).", "r²SCAN+rVV10 relaxation of a slab in our DFT code, 3 runs (48 to 108 atoms): 22 to 260 s each on 16 vCPUs (AMD EPYC, Intel Xeon).", "r²SCAN+rVV10 single point of a slab in our DFT code, 3 runs (48 to 108 atoms): 17 to 223 s each on 16 vCPUs (AMD EPYC)."]}